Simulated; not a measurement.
{"formula": "FrAgF5", "space_group": "Immm", "property": "a calculation that gave no result", "of": {"calculation": "a fit to the energies of spin orders", "settings": {"transition": "Néel"}}, "method": {"name": "a fit to the energies of spin orders, for the crystal as relaxed in r²SCAN", "program": "The DFT code for the ground state"}, "notes": ["The remaining notes are on the crystal's structure and ground state.", "Nearly all the compounds of Fr from which the hull is built are copies of like elements' compounds, so a missing competing phase is likelier than usual.", "r²SCAN can choose the wrong magnetic order, or give one to a crystal that really has none."], "caution": "The crystal's structure or ground state is in some doubt; see the notes after the results.", "structure": {"cell": {"a": 4.214, "b": 7.031, "c": 8.777}, "sites": [["Fr", "2a", 0, 0, 0], ["Ag", "2c", 0.5, 0.5, 0], ["F", "2d", 0.5, 0, 0.5], ["F", "8l", 0, 0.1947, 0.3485]], "relaxed_in": "r²SCAN", "starting_structure": "a guess, made by putting other elements into another crystal's structure, with its cell estimated from like compounds, by learned potentials and a fit to DFT's volumes"}, "ground_state": {"method": "r²SCAN", "program": "dft", "energy_above_hull_meV_per_atom": 1, "magnetic_order": "antiferromagnetic"}, "notes_on_the_results": {"notes": ["The calculation in r²SCAN gave no ordering temperature. The couplings were to be fitted to the energies of collinear orders. 18 runs were made, in cells of up to 28 atoms, of which 13 are left out, for moments that changed their sizes or directions. The k-meshes have 36 to 96 points. That leaves too few to fix the couplings, so there are no values. Spins that turn over or change size with their order don't follow a Heisenberg model.", "The remaining notes are on the crystal's structure and ground state.", "The crystal's relaxation began in space group C2/m with 7 atoms in the primitive cell, and ended within 0.03 Å of the higher symmetry of space group Immm.", "In r²SCAN, a gap as narrow as this crystal's is often half the real one, or less."]}, "run_times": {"this_calculation": ["r²SCAN single point, 29 runs (spin-polarised): from 16 s (14 atoms, 80 k-points) to 2.8 min (28 atoms, 48 k-points) on 16 vCPUs, summing to 31 min.", "r²SCAN single point, 2 runs (14 atoms, 72 k-points, spin-polarised): 47 to 72 s each on 4 vCPUs (Intel Xeon).", "Together these used 8.5 vCPU-hours."]}}